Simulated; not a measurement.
{"formula": "BaLa2Te4", "space_group": "Pnma", "property": "band gap", "method": {"name": "HSE06, without phonons or spin–orbit coupling, but for the values that name the coupling", "program": "dft", "known_error": "In our tests on 150 semiconductors to which it gave 1 to 4 eV, HSE06 missed the measured gap by 0.3 eV on average, and was up to about 1 eV too narrow in ionic ones."}, "notes": ["The change that spin–orbit coupling makes to the gap is from HSE06 made self-consistent with it.", "In our tests on 16 gaps under 4 eV, HSE06 with the coupling was 0.2 eV narrower than measured on average, and it can be 1 eV narrower in an ionic crystal."], "caution": "The crystal's structure or ground state is in some doubt; see the notes after the results.", "structure": {"cell": {"a": 13.236, "b": 4.723, "c": 16.795}, "sites": [["Ba", "4c", 0.2355, 0.25, 0.1588], ["La", "4c", 0.3922, 0.25, 0.4013], ["La", "4c", 0.4392, 0.25, 0.894], ["Te", "4c", 0.1558, 0.25, 0.5104], ["Te", "4c", 0.2275, 0.25, 0.8101], ["Te", "4c", 0.4395, 0.25, 0.5879], ["Te", "4c", 0.4949, 0.25, 0.2188]], "relaxed_in": "r²SCAN+rVV10", "starting_structure": "a guess, made by putting other elements into another crystal's structure, and relaxing or resizing it with learned potentials"}, "values": {"band_gap_eV": 1.4, "gap_type": "direct", "valence_top_at": "Γ", "conduction_bottom_at": "Γ", "least_direct_gap_eV": 1.4, "band_gap_with_spin_orbit_eV": 1.2, "least_direct_gap_with_spin_orbit_eV": 1.2}, "ground_state": {"method": "r²SCAN+rVV10", "program": "dft", "energy_above_hull_meV_per_atom": 17, "band_gap_eV": 1.15, "band_gap_with_spin_orbit_eV": 0.98, "magnetic_order": "none"}, "notes_on_the_results": {"notes": ["The remaining notes are on the crystal's structure and ground state.", "The crystal lies 17 meV per atom above another structure of this formula, one built by analogy in space group I-42d.", "The ground state's band edges weren't searched for again with spin–orbit coupling, so its gap with that may be too wide."]}, "run_times": {"this_property": ["HSE06 single point with band energies (28 atoms, 6 k-points, bands at 2 k-points): 5.2 min on 32 vCPUs (AMD EPYC).", "HSE06 single point (28 atoms, 4 k-points): 4.3 min on 32 vCPUs (AMD EPYC).", "HSE06+SOC single point (28 atoms, 4 k-points): 67 min on 32 vCPUs (AMD EPYC).", "Together these used 41 vCPU-hours."]}}